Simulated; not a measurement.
{"series": "Wet etching by OH⁻, with 3 further water molecules: MCl₂(H₂O)–NHM(OH)₂(H₂O)", "what_changes": "the element M", "about": "These values are gathered from the members' own records, and the series may have further members that aren't given here. A pair of members is compared in the methods that have both. The methods disagree on it if two put it in opposite orders, each by more than any stated margin, and it's otherwise too close to tell if one is within that margin. Signs are counted likewise. A percentage is null where the mean size is within the margin. Agreement between methods doesn't show that they're right.", "quantities": [{"quantity": "the free-energy barrier at 25 °C, in kJ/mol, as the largest rise from the separate reactants, their complex or an intermediate", "methods_and_checks": ["Each cluster is a free molecule, whose name gives the bond that breaks after a dash, or as atoms 1 and 2 of its SMILES, and one step's rate isn't a film's etch rate. The functionals' values are def2-TZVPD single points by PySCF 2.15.1, in SMD water unless another continuum is named, on B3LYP-D4's structures, which a learned potential proposed, and with B3LYP-D4's vibrations. Any CCSD(T) is Psi4 1.11's DLPNO, with MP2's correction to the basis limit and ωB97M-V's solvation. The separate reactants are the cluster alone, and the etchant with its waters, each at 1 mol/L but for water, which is pure. Every method's barrier is along the path whose top is the lowest found by ωB97M-V, though it may start from a minimum beside that path, and every method's highest free energy is on that same path, which needn't be the lowest by the other methods. These calculations missed their check against measurements. ωB97M-V's barriers are 13 kJ/mol (17%) off on average for molecules in water, and order 49 of 53 clearly different pairs rightly, but its differences are about as far off as the measured ones are large. Against films' etch rates it's 27 kJ/mol (30%) off for Si, Ge and their compounds, and 44 (54%) too low for metals' oxides. It orders only 24 of 35 clear pairs of films rightly, and wrongly makes nitride faster than silica in dilute HF, and Ge slower than Si in H₂O₂.", "A metal starts with at most four neighbours here, fewer than it has in many solids, and so may react far more easily than its film. Its levels include its uptake of water, which is taken to be fast, so they aren't like for like with a nonmetal's. It can take up only the case's own few waters, which it shares with any second metal, so it may still have too few.", "Water's own path also runs in such a bath, so a barrier above water's doesn't mean that this etchant slows the step."], "members": [{"member": "AlCl₂(H₂O)–NHAl(OH)₂(H₂O)", "note": "Hydrolysis. The cluster's form has NH₂(Al)(Al) and OH(Al) in place of the named form's NH(Al)(Al) and OH₂(Al), since none was found that is clearly lower by ωB97M-V.", "ωB97M-V": 38.7, "PBE0-D3(BJ)": 37.7, "r²SCAN-D4": 37.2, "LC-ωPBE-D3(BJ)": 39.8, "ωB97M-V in C-PCM": 29.6}, {"member": "GaCl₂(H₂O)–NHGa(OH)₂(H₂O)", "note": "Hydrolysis. The cluster's form has NH₂(Ga)(Ga) and OH(Ga) in place of the named form's NH(Ga)(Ga) and OH₂(Ga), since none was found that is clearly lower by ωB97M-V.", "ωB97M-V": 59.1, "PBE0-D3(BJ)": 63.5, "r²SCAN-D4": 58.0, "LC-ωPBE-D3(BJ)": 64.6, "ωB97M-V in C-PCM": 53.5}, {"member": "InCl₂(H₂O)–NHIn(OH)₂(H₂O)", "note": "Hydrolysis. The cluster's form has NH₂(In)(In) and OH(In) in place of the named form's NH(In)(In) and OH₂(In), since none was found that is clearly lower by ωB97M-V.", "ωB97M-V": 58.0, "PBE0-D3(BJ)": 54.8, "r²SCAN-D4": 55.8, "LC-ωPBE-D3(BJ)": 59.9, "ωB97M-V in C-PCM": 59.1}, {"member": "ScCl₂(H₂O)–NHSc(OH)₂(H₂O)", "note": "Hydrolysis. The cluster's form has NH₂(Sc)(Sc) and OH(Sc) in place of the named form's NH(Sc)(Sc) and OH₂(Sc), since none was found that is clearly lower by ωB97M-V.", "ωB97M-V": 54.0, "PBE0-D3(BJ)": 55.8, "r²SCAN-D4": 44.5, "LC-ωPBE-D3(BJ)": 54.3, "ωB97M-V in C-PCM": 63.3}], "agreement": {"margin": 4.0, "all methods": {"on_each_member's_sign": {"agree": 4, "disagree": 0}, "on_each_pair's_order": {"agree": 3, "disagree": 3}}, "PBE0-D3(BJ) against ωB97M-V": {"on_each_member's_sign": {"agree": 4, "disagree": 0}, "on_each_pair's_order": {"agree": 4, "disagree": 0, "too_close_to_tell": 2}, "mean_difference": 0.5, "mean_absolute_difference_as_percent_of_the_mean_size": 5.0, "mean_absolute_difference_in_changes_between_members_as_percent_of_their_mean_size": 39.3}, "r²SCAN-D4 against ωB97M-V": {"on_each_member's_sign": {"agree": 4, "disagree": 0}, "on_each_pair's_order": {"agree": 4, "disagree": 0, "too_close_to_tell": 2}, "mean_difference": -3.58, "mean_absolute_difference_as_percent_of_the_mean_size": 6.8, "mean_absolute_difference_in_changes_between_members_as_percent_of_their_mean_size": 39.7}, "LC-ωPBE-D3(BJ) against ωB97M-V": {"on_each_member's_sign": {"agree": 4, "disagree": 0}, "on_each_pair's_order": {"agree": 4, "disagree": 0, "too_close_to_tell": 2}, "mean_difference": 2.2, "mean_absolute_difference_as_percent_of_the_mean_size": 4.2, "mean_absolute_difference_in_changes_between_members_as_percent_of_their_mean_size": 25.2}, "ωB97M-V in C-PCM against ωB97M-V": {"on_each_member's_sign": {"agree": 4, "disagree": 0}, "on_each_pair's_order": {"agree": 3, "disagree": 1, "too_close_to_tell": 2}, "mean_difference": -1.08, "mean_absolute_difference_as_percent_of_the_mean_size": 12.0, "mean_absolute_difference_in_changes_between_members_as_percent_of_their_mean_size": 94.9}}}, {"quantity": "the path's highest free energy above the separate reactants at 25 °C, in kJ/mol", "methods_and_checks": ["Each cluster is a free molecule, whose name gives the bond that breaks after a dash, or as atoms 1 and 2 of its SMILES, and one step's rate isn't a film's etch rate. The functionals' values are def2-TZVPD single points by PySCF 2.15.1, in SMD water unless another continuum is named, on B3LYP-D4's structures, which a learned potential proposed, and with B3LYP-D4's vibrations. Any CCSD(T) is Psi4 1.11's DLPNO, with MP2's correction to the basis limit and ωB97M-V's solvation. The separate reactants are the cluster alone, and the etchant with its waters, each at 1 mol/L but for water, which is pure. Every method's barrier is along the path whose top is the lowest found by ωB97M-V, though it may start from a minimum beside that path, and every method's highest free energy is on that same path, which needn't be the lowest by the other methods. These calculations missed their check against measurements. ωB97M-V's barriers are 13 kJ/mol (17%) off on average for molecules in water, and order 49 of 53 clearly different pairs rightly, but its differences are about as far off as the measured ones are large. Against films' etch rates it's 27 kJ/mol (30%) off for Si, Ge and their compounds, and 44 (54%) too low for metals' oxides. It orders only 24 of 35 clear pairs of films rightly, and wrongly makes nitride faster than silica in dilute HF, and Ge slower than Si in H₂O₂.", "A metal starts with at most four neighbours here, fewer than it has in many solids, and so may react far more easily than its film. Its levels include its uptake of water, which is taken to be fast, so they aren't like for like with a nonmetal's. It can take up only the case's own few waters, which it shares with any second metal, so it may still have too few.", "Water's own path also runs in such a bath, so a barrier above water's doesn't mean that this etchant slows the step."], "members": [{"member": "AlCl₂(H₂O)–NHAl(OH)₂(H₂O)", "ωB97M-V": -20.5, "PBE0-D3(BJ)": -15.0, "r²SCAN-D4": -21.9, "LC-ωPBE-D3(BJ)": -8.5, "ωB97M-V in C-PCM": -49.9}, {"member": "GaCl₂(H₂O)–NHGa(OH)₂(H₂O)", "ωB97M-V": -0.3, "PBE0-D3(BJ)": 6.3, "r²SCAN-D4": -3.2, "LC-ωPBE-D3(BJ)": 13.9, "ωB97M-V in C-PCM": -25.6}, {"member": "InCl₂(H₂O)–NHIn(OH)₂(H₂O)", "ωB97M-V": -4.3, "PBE0-D3(BJ)": 12.8, "r²SCAN-D4": -13.2, "LC-ωPBE-D3(BJ)": 13.3, "ωB97M-V in C-PCM": -47.3}, {"member": "ScCl₂(H₂O)–NHSc(OH)₂(H₂O)", "ωB97M-V": -74.1, "PBE0-D3(BJ)": -49.7, "r²SCAN-D4": -75.4, "LC-ωPBE-D3(BJ)": -60.8, "ωB97M-V in C-PCM": -110.1}], "agreement": {"margin": 4.0, "all methods": {"on_each_member's_sign": {"agree": 2, "disagree": 2}, "on_each_pair's_order": {"agree": 4, "disagree": 1, "too_close_to_tell": 1}}, "PBE0-D3(BJ) against ωB97M-V": {"on_each_member's_sign": {"agree": 2, "disagree": 1, "too_close_to_tell": 1}, "on_each_pair's_order": {"agree": 5, "disagree": 0, "too_close_to_tell": 1}, "mean_difference": 13.4, "mean_absolute_difference_as_percent_of_the_mean_size": 54.0, "mean_absolute_difference_in_changes_between_members_as_percent_of_their_mean_size": 28.3}, "r²SCAN-D4 against ωB97M-V": {"on_each_member's_sign": {"agree": 3, "disagree": 0, "too_close_to_tell": 1}, "on_each_pair's_order": {"agree": 5, "disagree": 0, "too_close_to_tell": 1}, "mean_difference": -3.63, "mean_absolute_difference_as_percent_of_the_mean_size": 14.6, "mean_absolute_difference_in_changes_between_members_as_percent_of_their_mean_size": 10.2}, "LC-ωPBE-D3(BJ) against ωB97M-V": {"on_each_member's_sign": {"agree": 2, "disagree": 1, "too_close_to_tell": 1}, "on_each_pair's_order": {"agree": 5, "disagree": 0, "too_close_to_tell": 1}, "mean_difference": 14.3, "mean_absolute_difference_as_percent_of_the_mean_size": 57.6, "mean_absolute_difference_in_changes_between_members_as_percent_of_their_mean_size": 7.4}, "ωB97M-V in C-PCM against ωB97M-V": {"on_each_member's_sign": {"agree": 3, "disagree": 0, "too_close_to_tell": 1}, "on_each_pair's_order": {"agree": 4, "disagree": 0, "too_close_to_tell": 2}, "mean_difference": -33.4, "mean_absolute_difference_as_percent_of_the_mean_size": 134.8, "mean_absolute_difference_in_changes_between_members_as_percent_of_their_mean_size": 25.1}}}]}